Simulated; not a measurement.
{"series": "Thermal ALD on Ru(10-11) from RuCp2", "what_changes": "the co-reactant", "about": "These values are gathered from the members' own records, and the series may have further members that aren't given here. A pair of members is compared in the methods that have both. The methods disagree on it if two put it in opposite orders, each by more than any stated margin, and it's otherwise too close to tell if one is within that margin. Signs are counted likewise. A percentage is null where the mean size is within the margin. Agreement between methods doesn't show that they're right.", "quantities": [{"quantity": "the lowest temperature at which the film grows, limited or not, in K", "methods_and_checks": ["Our own mean-field simulations of thermal ALD on one face of the film, every 25 °C from 50 to 650 °C, with rate constants from plane-wave DFT: rev-vdW-DF2's structures and vibrations, and each functional's single points. Doses are 10 Pa of the precursor for 2 s and 100 Pa of each co-reactant for 10 s. optB88-vdW is close kin to rev-vdW-DF2, and RPBE has no dispersion, which can give a molecule a false barrier to landing. The model has only the film's own surface and buries free carbon only where a quantity says so, so it can miss the decomposition that ends a real window. It assumes that by-products never return, so that an uphill cycle can run, that a dose of Si or B limits itself, and that just one layer of a compound film can react in a cycle, and mixes freely. It also assumes that H and a co-reactant's own species don't crowd the precursor's, though in DFT's layers they do. Many windows rest on that, so a note gives rev-vdW-DF2's value with shared crowding where it differs. Each cycle has its own list of steps, whose choice can change a carbon-bearing precursor's growth hundreds of times, and decide whether there is any. A full layer can jam, since a step's products need their whole size in it, which can give a false lack of growth. Growth can be very sensitive to those sizes: making one residue 7% smaller cut one cycle's a hundredfold, and giving fragments that differ only in H their own sizes, in place of one, moved some onsets by over 200 K, in several functionals alike. Growth counts as the film's where it's near its composition, the precursor doesn't go on depositing with its residues, and no one foreign solid stays favoured, with over one atom a nm² of its foreign elements on the face, through all the doses (in unlimited growth, the precursor's) of the last cycle, or of most of the last ones where they swing. One usually is after some dose, so a real film may be impure. Growth doesn't count as self-limited where a longer dose of the precursor, or of a co-reactant with Al or Zn, was found to raise the deposit steeply, to several layers. All four functionals put every checked deposition from a halide, a carbonyl or RuO4 too far uphill, by about half of its enthalpy's mean size, so a lack of growth, or etching, may be false even where they agree. This model missed our pass mark against published processes (70% of each outcome right, and temperatures within 50 K, better than guessing their median and 75% in order). So did an earlier version, whose cases guided its changes. It ran at its own doses, on flat faces, and is fitted to no case, but wasn't built blind to any. Growth counted, self-limited or not, at any temperature that the paper tried, unless one foreign solid stayed favoured. The figures are rev-vdW-DF2's. Its new cases are too few for a pass. Of 6 processes that grew the metal, it grew it in 3, but all of those are just old cases with one more dose. In 6 that grew an oxide or a nitride, it grew no metal, but nothing else either. For 7 precursors, its temperatures of decomposition were a mean 219 K from the published ones (42% of the absolute temperature; +162 K with its sign), or 120 K (23%; +40 K) if their carbon can become graphite, against 85 K for guessing their median. Many of the published ones are only upper bounds, and one is disputed. On the old cases, which are no test of the changes, it grew the metal in 19 of the 24 that did (RPBE in 4, and rev-vdW-DF2 in 2 if every adsorbate crowds every other), and wrongly in 3 of the 11 that didn't. It was off by 78 K (16%; +58 K) in 18 lowest reported temperatures of growth, against 47 K for guessing, and by 267 K (50%; +255 K) in 8 of decomposition, or 126 K (24%; +37 K) with graphite, against 86 K. Temperatures outside 50 to 650 °C count as those ends, and without graphite 9 of the 15 precursors didn't decompose below 650 °C. Most of the processes that grew the metal burn the ligands of Ru, Rh or Ir, and none confirms the model's growth from a chloride, or of a silicide or an aluminide. The model also missed our pass mark on published processes for Co, Cu, Ni, Pt, W and four nitrides, with no silicide or aluminide among them. They were listed beforehand, but the model was then changed after runs on closely related cycles, and a few weren't calculated. In rev-vdW-DF2 it grew the metal in 13 of 15 that did (7 if every adsorbate crowds every other, and 4 in RPBE), though two of those were only a Cu precursor's own decomposition. The count stayed at 13 until more of nitrogen's steps were added, which made it 14, but that came after these results had been seen, so the gain is no test. It grew the metal in just 2 of 12 more that had been set aside as poorer tests. It grew a conducting nitride in 2 of 10 that did, and only from 450 °C. Of 28 that gave an oxide, another nitride or nothing, it wrongly grew the conductor in 11 (4 with that crowding), and nothing in 14. With O₂ or O₃ as the only co-reactant, all 12 processes of Co, Cu, Ni and W really gave oxides, but it gave the metal in 7. It was off by a mean 122 K (23% of the absolute temperature; +89 K with its sign) in 11 lowest reported temperatures of growth, most of all on the nitrides, against 79 K for guessing their median. In 11 temperatures of decomposition, many only bounds and none on Cu or Ni, it was off by 264 K (51%; +264 K), or 135 K (26%; +84 K) with graphite, against 66 K. Those figures count as 650 °C the 2 that didn't grow below that, and the 7 that didn't decompose (1 with graphite)."], "members": [{"member": "CH3OH", "note": "None up to 923 K in rev-vdW-DF2, r²SCAN+rVV10, optB88-vdW and RPBE. The precursor's carbon has no sink in the model's main runs, so any that stays shuts the face, and limits the growth by assumption. A lack of deposition by the precursor alone, or a window's upper end, is therefore no sign that it's stable. In the other limit, if its carbon can also become graphite with no barrier, which may be too easy, the precursor alone first goes on depositing at 325 °C in rev-vdW-DF2. Only bare C atoms and chains become graphite, so any other fragments can jam the face, and delay that by over 100 K."}, {"member": "H2", "note": "None up to 923 K in rev-vdW-DF2, r²SCAN+rVV10, optB88-vdW and RPBE. The cycles already deposit from 923 K in rev-vdW-DF2 (solid C), 898 K in r²SCAN+rVV10 (solid C) and 873 K in optB88-vdW (solid C), and only the favouring of that solid keeps this from counting. How much of it would form wasn't calculated. The precursor's carbon has no sink in the model's main runs, so any that stays shuts the face, and limits the growth by assumption. A lack of deposition by the precursor alone, or a window's upper end, is therefore no sign that it's stable. In the other limit, if its carbon can also become graphite with no barrier, which may be too easy, the precursor alone first goes on depositing at 325 °C in rev-vdW-DF2. Only bare C atoms and chains become graphite, so any other fragments can jam the face, and delay that by over 100 K."}, {"member": "H2O", "note": "None up to 923 K in RPBE. With shared crowding, none. At 350 °C rev-vdW-DF2 favours solid C after RuCp2, by 0.73 eV an atom; and RuO2 after H2O, by 0.13 eV an atom. The model keeps such atoms on top, for another dose to remove, so a real film may be less pure, or that solid. The precursor's carbon has no sink in the model's main runs, so any that stays shuts the face, and limits the growth by assumption. A lack of deposition by the precursor alone, or a window's upper end, is therefore no sign that it's stable. In the other limit, if its carbon can also become graphite with no barrier, which may be too easy, the precursor alone first goes on depositing at 325 °C in rev-vdW-DF2. Only bare C atoms and chains become graphite, so any other fragments can jam the face, and delay that by over 100 K.", "rev-vdW-DF2": 573.0, "r²SCAN+rVV10": 598.0, "optB88-vdW": 573.0}, {"member": "HCOOH", "note": "None up to 923 K in RPBE. With shared crowding, 698 K. The cycles already deposit from 598 K in rev-vdW-DF2 (solid C), 648 K in r²SCAN+rVV10 (solid C) and 598 K in optB88-vdW (solid C), and only the favouring of that solid keeps this from counting. How much of it would form wasn't calculated. At 375 °C rev-vdW-DF2 favours solid C after RuCp2, by 0.74 eV an atom. The model keeps such atoms on top, for another dose to remove, so a real film may be less pure, or that solid. The precursor's carbon has no sink in the model's main runs, so any that stays shuts the face, and limits the growth by assumption. A lack of deposition by the precursor alone, or a window's upper end, is therefore no sign that it's stable. In the other limit, if its carbon can also become graphite with no barrier, which may be too easy, the precursor alone first goes on depositing at 325 °C in rev-vdW-DF2. Only bare C atoms and chains become graphite, so any other fragments can jam the face, and delay that by over 100 K.", "rev-vdW-DF2": 623.0, "r²SCAN+rVV10": 698.0, "optB88-vdW": 648.0}, {"member": "N2H4", "note": "None up to 923 K in RPBE. With shared crowding, 748 K. The cycles already deposit from 648 K in optB88-vdW (solid C), and only the favouring of that solid keeps this from counting. How much of it would form wasn't calculated. At 400 °C rev-vdW-DF2 favours solid C after RuCp2, by 0.86 eV an atom. The model keeps such atoms on top, for another dose to remove, so a real film may be less pure, or that solid. The precursor's carbon has no sink in the model's main runs, so any that stays shuts the face, and limits the growth by assumption. A lack of deposition by the precursor alone, or a window's upper end, is therefore no sign that it's stable. In the other limit, if its carbon can also become graphite with no barrier, which may be too easy, the precursor alone first goes on depositing at 325 °C in rev-vdW-DF2. Only bare C atoms and chains become graphite, so any other fragments can jam the face, and delay that by over 100 K.", "rev-vdW-DF2": 648.0, "r²SCAN+rVV10": 673.0, "optB88-vdW": 673.0}, {"member": "NH3", "note": "None up to 923 K in RPBE. With shared crowding, none. The cycles already deposit from 648 K in rev-vdW-DF2 (solid C), 673 K in r²SCAN+rVV10 (solid C) and 673 K in optB88-vdW (solid C), and only the favouring of that solid keeps this from counting. How much of it would form wasn't calculated. At 400 °C rev-vdW-DF2 favours solid C after RuCp2, by 0.86 eV an atom. The model keeps such atoms on top, for another dose to remove, so a real film may be less pure, or that solid. The precursor's carbon has no sink in the model's main runs, so any that stays shuts the face, and limits the growth by assumption. A lack of deposition by the precursor alone, or a window's upper end, is therefore no sign that it's stable. In the other limit, if its carbon can also become graphite with no barrier, which may be too easy, the precursor alone first goes on depositing at 325 °C in rev-vdW-DF2. Only bare C atoms and chains become graphite, so any other fragments can jam the face, and delay that by over 100 K.", "rev-vdW-DF2": 673.0, "r²SCAN+rVV10": 698.0, "optB88-vdW": 698.0}, {"member": "O2", "note": "None up to 923 K in RPBE. With shared crowding, none. The cycles already deposit from 448 K in rev-vdW-DF2 (solid RuO2) and 473 K in r²SCAN+rVV10 (solid RuO2), and only the favouring of that solid keeps this from counting. How much of it would form wasn't calculated. At 325 °C rev-vdW-DF2 favours solid C after RuCp2, by 0.74 eV an atom; and RuO2 after O2, by 0.66 eV an atom. The model keeps such atoms on top, for another dose to remove, so a real film may be less pure, or that solid. The precursor's carbon has no sink in the model's main runs, so any that stays shuts the face, and limits the growth by assumption. A lack of deposition by the precursor alone, or a window's upper end, is therefore no sign that it's stable. In the other limit, if its carbon can also become graphite with no barrier, which may be too easy, the precursor alone first goes on depositing at 325 °C in rev-vdW-DF2. Only bare C atoms and chains become graphite, so any other fragments can jam the face, and delay that by over 100 K. RuO3 leaves as fast as its vapour pressure in the model allows at 625 to 650 °C in r²SCAN+rVV10. That rate is an upper bound, and the pressure can be several powers of ten off, so any etching, onset or end of growth there is unsure. Up to 400 °C the film is etched as RuO4 in only some functionals (325 to 400 °C in RPBE), so that may be their error. Near or below the simulated amounts of O*, DFT's layers rebuild the face or react, so their saturation is unsure, and a real face may go on reacting.", "rev-vdW-DF2": 473.0, "r²SCAN+rVV10": 498.0, "optB88-vdW": 473.0}, {"member": "O2 and then H2", "note": "None up to 923 K in RPBE. With shared crowding, 748 K. At 325 °C rev-vdW-DF2 favours solid C after RuCp2, by 0.75 eV an atom; and RuO2 after O2, by 0.66 eV an atom. The model keeps such atoms on top, for another dose to remove, so a real film may be less pure, or that solid. The precursor's carbon has no sink in the model's main runs, so any that stays shuts the face, and limits the growth by assumption. A lack of deposition by the precursor alone, or a window's upper end, is therefore no sign that it's stable. In the other limit, if its carbon can also become graphite with no barrier, which may be too easy, the precursor alone first goes on depositing at 325 °C in rev-vdW-DF2. Only bare C atoms and chains become graphite, so any other fragments can jam the face, and delay that by over 100 K. RuO3 leaves as fast as its vapour pressure in the model allows at 625 to 650 °C in r²SCAN+rVV10. That rate is an upper bound, and the pressure can be several powers of ten off, so any etching, onset or end of growth there is unsure. Up to 400 °C the film is etched as RuO4 in only some functionals (325 to 400 °C in RPBE), so that may be their error.", "rev-vdW-DF2": 448.0, "r²SCAN+rVV10": 473.0, "optB88-vdW": 448.0}, {"member": "O3", "note": "None up to 923 K in RPBE. With shared crowding, none. The cycles already deposit from 448 K in rev-vdW-DF2 (solid RuO2) and 473 K in r²SCAN+rVV10 (solid RuO2), and only the favouring of that solid keeps this from counting. How much of it would form wasn't calculated. At 325 °C rev-vdW-DF2 favours solid C after RuCp2, by 0.74 eV an atom; and RuO2 after O3, by 0.69 eV an atom. The model keeps such atoms on top, for another dose to remove, so a real film may be less pure, or that solid. The precursor's carbon has no sink in the model's main runs, so any that stays shuts the face, and limits the growth by assumption. A lack of deposition by the precursor alone, or a window's upper end, is therefore no sign that it's stable. In the other limit, if its carbon can also become graphite with no barrier, which may be too easy, the precursor alone first goes on depositing at 325 °C in rev-vdW-DF2. Only bare C atoms and chains become graphite, so any other fragments can jam the face, and delay that by over 100 K. RuO3 leaves as fast as its vapour pressure in the model allows at 650 °C in r²SCAN+rVV10. That rate is an upper bound, and the pressure can be several powers of ten off, so any etching, onset or end of growth there is unsure. Up to 400 °C the film is etched as RuO4 in only some functionals (325 to 400 °C in RPBE), so that may be their error. Near or below the simulated amounts of O*, DFT's layers rebuild the face or react, so their saturation is unsure, and a real face may go on reacting.", "rev-vdW-DF2": 473.0, "r²SCAN+rVV10": 498.0, "optB88-vdW": 473.0}, {"member": "O3 and then H2", "note": "None up to 923 K in RPBE. With shared crowding, 748 K. At 325 °C rev-vdW-DF2 favours solid C after RuCp2, by 0.75 eV an atom; and RuO2 after O3, by 0.69 eV an atom. The model keeps such atoms on top, for another dose to remove, so a real film may be less pure, or that solid. The precursor's carbon has no sink in the model's main runs, so any that stays shuts the face, and limits the growth by assumption. A lack of deposition by the precursor alone, or a window's upper end, is therefore no sign that it's stable. In the other limit, if its carbon can also become graphite with no barrier, which may be too easy, the precursor alone first goes on depositing at 325 °C in rev-vdW-DF2. Only bare C atoms and chains become graphite, so any other fragments can jam the face, and delay that by over 100 K. RuO3 leaves as fast as its vapour pressure in the model allows at 650 °C in r²SCAN+rVV10. That rate is an upper bound, and the pressure can be several powers of ten off, so any etching, onset or end of growth there is unsure. Up to 400 °C the film is etched as RuO4 in only some functionals (325 to 400 °C in RPBE), so that may be their error.", "rev-vdW-DF2": 448.0, "r²SCAN+rVV10": 473.0, "optB88-vdW": 448.0}], "agreement": {"margin": 25.0, "all methods": {"on_each_member's_sign": {"agree": 8, "disagree": 0}, "on_each_pair's_order": {"agree": 19, "disagree": 0, "too_close_to_tell": 9}}, "r²SCAN+rVV10 against rev-vdW-DF2": {"on_each_member's_sign": {"agree": 8, "disagree": 0}, "on_each_pair's_order": {"agree": 19, "disagree": 0, "too_close_to_tell": 9}, "mean_difference": 31.2, "mean_absolute_difference_as_percent_of_the_mean_size": 5.7, "mean_absolute_difference_in_changes_between_members_as_percent_of_their_mean_size": 11.2}, "optB88-vdW against rev-vdW-DF2": {"on_each_member's_sign": {"agree": 8, "disagree": 0}, "on_each_pair's_order": {"agree": 20, "disagree": 0, "too_close_to_tell": 8}, "mean_difference": 9.38, "mean_absolute_difference_as_percent_of_the_mean_size": 1.7, "mean_absolute_difference_in_changes_between_members_as_percent_of_their_mean_size": 12.0}}}, {"quantity": "the width of the film's window of self-limited growth up to 400 °C, in K (25 for each temperature in it)", "methods_and_checks": ["Our own mean-field simulations of thermal ALD on one face of the film, every 25 °C from 50 to 650 °C, with rate constants from plane-wave DFT: rev-vdW-DF2's structures and vibrations, and each functional's single points. Doses are 10 Pa of the precursor for 2 s and 100 Pa of each co-reactant for 10 s. optB88-vdW is close kin to rev-vdW-DF2, and RPBE has no dispersion, which can give a molecule a false barrier to landing. The model has only the film's own surface and buries free carbon only where a quantity says so, so it can miss the decomposition that ends a real window. It assumes that by-products never return, so that an uphill cycle can run, that a dose of Si or B limits itself, and that just one layer of a compound film can react in a cycle, and mixes freely. It also assumes that H and a co-reactant's own species don't crowd the precursor's, though in DFT's layers they do. Many windows rest on that, so a note gives rev-vdW-DF2's value with shared crowding where it differs. Each cycle has its own list of steps, whose choice can change a carbon-bearing precursor's growth hundreds of times, and decide whether there is any. A full layer can jam, since a step's products need their whole size in it, which can give a false lack of growth. Growth can be very sensitive to those sizes: making one residue 7% smaller cut one cycle's a hundredfold, and giving fragments that differ only in H their own sizes, in place of one, moved some onsets by over 200 K, in several functionals alike. Growth counts as the film's where it's near its composition, the precursor doesn't go on depositing with its residues, and no one foreign solid stays favoured, with over one atom a nm² of its foreign elements on the face, through all the doses (in unlimited growth, the precursor's) of the last cycle, or of most of the last ones where they swing. One usually is after some dose, so a real film may be impure. Growth doesn't count as self-limited where a longer dose of the precursor, or of a co-reactant with Al or Zn, was found to raise the deposit steeply, to several layers. All four functionals put every checked deposition from a halide, a carbonyl or RuO4 too far uphill, by about half of its enthalpy's mean size, so a lack of growth, or etching, may be false even where they agree. This model missed our pass mark against published processes (70% of each outcome right, and temperatures within 50 K, better than guessing their median and 75% in order). So did an earlier version, whose cases guided its changes. It ran at its own doses, on flat faces, and is fitted to no case, but wasn't built blind to any. Growth counted, self-limited or not, at any temperature that the paper tried, unless one foreign solid stayed favoured. The figures are rev-vdW-DF2's. Its new cases are too few for a pass. Of 6 processes that grew the metal, it grew it in 3, but all of those are just old cases with one more dose. In 6 that grew an oxide or a nitride, it grew no metal, but nothing else either. For 7 precursors, its temperatures of decomposition were a mean 219 K from the published ones (42% of the absolute temperature; +162 K with its sign), or 120 K (23%; +40 K) if their carbon can become graphite, against 85 K for guessing their median. Many of the published ones are only upper bounds, and one is disputed. On the old cases, which are no test of the changes, it grew the metal in 19 of the 24 that did (RPBE in 4, and rev-vdW-DF2 in 2 if every adsorbate crowds every other), and wrongly in 3 of the 11 that didn't. It was off by 78 K (16%; +58 K) in 18 lowest reported temperatures of growth, against 47 K for guessing, and by 267 K (50%; +255 K) in 8 of decomposition, or 126 K (24%; +37 K) with graphite, against 86 K. Temperatures outside 50 to 650 °C count as those ends, and without graphite 9 of the 15 precursors didn't decompose below 650 °C. Most of the processes that grew the metal burn the ligands of Ru, Rh or Ir, and none confirms the model's growth from a chloride, or of a silicide or an aluminide. The model also missed our pass mark on published processes for Co, Cu, Ni, Pt, W and four nitrides, with no silicide or aluminide among them. They were listed beforehand, but the model was then changed after runs on closely related cycles, and a few weren't calculated. In rev-vdW-DF2 it grew the metal in 13 of 15 that did (7 if every adsorbate crowds every other, and 4 in RPBE), though two of those were only a Cu precursor's own decomposition. The count stayed at 13 until more of nitrogen's steps were added, which made it 14, but that came after these results had been seen, so the gain is no test. It grew the metal in just 2 of 12 more that had been set aside as poorer tests. It grew a conducting nitride in 2 of 10 that did, and only from 450 °C. Of 28 that gave an oxide, another nitride or nothing, it wrongly grew the conductor in 11 (4 with that crowding), and nothing in 14. With O₂ or O₃ as the only co-reactant, all 12 processes of Co, Cu, Ni and W really gave oxides, but it gave the metal in 7. It was off by a mean 122 K (23% of the absolute temperature; +89 K with its sign) in 11 lowest reported temperatures of growth, most of all on the nitrides, against 79 K for guessing their median. In 11 temperatures of decomposition, many only bounds and none on Cu or Ni, it was off by 264 K (51%; +264 K), or 135 K (26%; +84 K) with graphite, against 66 K. Those figures count as 650 °C the 2 that didn't grow below that, and the 7 that didn't decompose (1 with graphite)."], "members": [{"member": "CH3OH", "note": "The precursor's carbon has no sink in the model's main runs, so any that stays shuts the face, and limits the growth by assumption. A lack of deposition by the precursor alone, or a window's upper end, is therefore no sign that it's stable. In the other limit, if its carbon can also become graphite with no barrier, which may be too easy, the precursor alone first goes on depositing at 325 °C in rev-vdW-DF2. Only bare C atoms and chains become graphite, so any other fragments can jam the face, and delay that by over 100 K.", "rev-vdW-DF2": 0.0, "r²SCAN+rVV10": 0.0, "optB88-vdW": 0.0, "RPBE": 0.0}, {"member": "H2", "note": "The precursor's carbon has no sink in the model's main runs, so any that stays shuts the face, and limits the growth by assumption. A lack of deposition by the precursor alone, or a window's upper end, is therefore no sign that it's stable. In the other limit, if its carbon can also become graphite with no barrier, which may be too easy, the precursor alone first goes on depositing at 325 °C in rev-vdW-DF2. Only bare C atoms and chains become graphite, so any other fragments can jam the face, and delay that by over 100 K.", "rev-vdW-DF2": 0.0, "r²SCAN+rVV10": 0.0, "optB88-vdW": 0.0, "RPBE": 0.0}, {"member": "H2O", "note": "With shared crowding, 0 K. The precursor's own deposition leaves 25 K of rev-vdW-DF2's window if its carbon can also become graphite with no barrier. At 350 °C rev-vdW-DF2 favours solid C after RuCp2, by 0.73 eV an atom; and RuO2 after H2O, by 0.13 eV an atom. The model keeps such atoms on top, for another dose to remove, so a real film may be less pure, or that solid. The precursor's carbon has no sink in the model's main runs, so any that stays shuts the face, and limits the growth by assumption. A lack of deposition by the precursor alone, or a window's upper end, is therefore no sign that it's stable. In the other limit, if its carbon can also become graphite with no barrier, which may be too easy, the precursor alone first goes on depositing at 325 °C in rev-vdW-DF2. Only bare C atoms and chains become graphite, so any other fragments can jam the face, and delay that by over 100 K.", "rev-vdW-DF2": 125.0, "r²SCAN+rVV10": 100.0, "optB88-vdW": 125.0, "RPBE": 0.0}, {"member": "HCOOH", "note": "With shared crowding, 0 K. The precursor's own deposition leaves 0 K of rev-vdW-DF2's window if its carbon can also become graphite with no barrier. At 375 °C rev-vdW-DF2 favours solid C after RuCp2, by 0.74 eV an atom. The model keeps such atoms on top, for another dose to remove, so a real film may be less pure, or that solid. The precursor's carbon has no sink in the model's main runs, so any that stays shuts the face, and limits the growth by assumption. A lack of deposition by the precursor alone, or a window's upper end, is therefore no sign that it's stable. In the other limit, if its carbon can also become graphite with no barrier, which may be too easy, the precursor alone first goes on depositing at 325 °C in rev-vdW-DF2. Only bare C atoms and chains become graphite, so any other fragments can jam the face, and delay that by over 100 K.", "rev-vdW-DF2": 75.0, "r²SCAN+rVV10": 0.0, "optB88-vdW": 50.0, "RPBE": 0.0}, {"member": "N2H4", "note": "With shared crowding, 0 K. The precursor's own deposition leaves 0 K of rev-vdW-DF2's window if its carbon can also become graphite with no barrier. At 400 °C rev-vdW-DF2 favours solid C after RuCp2, by 0.86 eV an atom. The model keeps such atoms on top, for another dose to remove, so a real film may be less pure, or that solid. The precursor's carbon has no sink in the model's main runs, so any that stays shuts the face, and limits the growth by assumption. A lack of deposition by the precursor alone, or a window's upper end, is therefore no sign that it's stable. In the other limit, if its carbon can also become graphite with no barrier, which may be too easy, the precursor alone first goes on depositing at 325 °C in rev-vdW-DF2. Only bare C atoms and chains become graphite, so any other fragments can jam the face, and delay that by over 100 K.", "rev-vdW-DF2": 50.0, "r²SCAN+rVV10": 25.0, "optB88-vdW": 25.0, "RPBE": 0.0}, {"member": "NH3", "note": "With shared crowding, 0 K. The precursor's own deposition leaves 0 K of rev-vdW-DF2's window if its carbon can also become graphite with no barrier. At 400 °C rev-vdW-DF2 favours solid C after RuCp2, by 0.86 eV an atom. The model keeps such atoms on top, for another dose to remove, so a real film may be less pure, or that solid. The precursor's carbon has no sink in the model's main runs, so any that stays shuts the face, and limits the growth by assumption. A lack of deposition by the precursor alone, or a window's upper end, is therefore no sign that it's stable. In the other limit, if its carbon can also become graphite with no barrier, which may be too easy, the precursor alone first goes on depositing at 325 °C in rev-vdW-DF2. Only bare C atoms and chains become graphite, so any other fragments can jam the face, and delay that by over 100 K.", "rev-vdW-DF2": 25.0, "r²SCAN+rVV10": 0.0, "optB88-vdW": 0.0, "RPBE": 0.0}, {"member": "O2", "note": "With shared crowding, 0 K. The precursor's own deposition leaves 75 K of rev-vdW-DF2's window if its carbon can also become graphite with no barrier. At 325 °C rev-vdW-DF2 favours solid C after RuCp2, by 0.74 eV an atom; and RuO2 after O2, by 0.66 eV an atom. The model keeps such atoms on top, for another dose to remove, so a real film may be less pure, or that solid. The precursor's carbon has no sink in the model's main runs, so any that stays shuts the face, and limits the growth by assumption. A lack of deposition by the precursor alone, or a window's upper end, is therefore no sign that it's stable. In the other limit, if its carbon can also become graphite with no barrier, which may be too easy, the precursor alone first goes on depositing at 325 °C in rev-vdW-DF2. Only bare C atoms and chains become graphite, so any other fragments can jam the face, and delay that by over 100 K. RuO3 leaves as fast as its vapour pressure in the model allows at 625 to 650 °C in r²SCAN+rVV10. That rate is an upper bound, and the pressure can be several powers of ten off, so any etching, onset or end of growth there is unsure. Up to 400 °C the film is etched as RuO4 in only some functionals (325 to 400 °C in RPBE), so that may be their error. Near or below the simulated amounts of O*, DFT's layers rebuild the face or react, so their saturation is unsure, and a real face may go on reacting.", "rev-vdW-DF2": 175.0, "r²SCAN+rVV10": 175.0, "optB88-vdW": 150.0, "RPBE": 0.0}, {"member": "O2 and then H2", "note": "With shared crowding, 0 K. The precursor's own deposition leaves 100 K of rev-vdW-DF2's window if its carbon can also become graphite with no barrier. At 325 °C rev-vdW-DF2 favours solid C after RuCp2, by 0.75 eV an atom; and RuO2 after O2, by 0.66 eV an atom. The model keeps such atoms on top, for another dose to remove, so a real film may be less pure, or that solid. The precursor's carbon has no sink in the model's main runs, so any that stays shuts the face, and limits the growth by assumption. A lack of deposition by the precursor alone, or a window's upper end, is therefore no sign that it's stable. In the other limit, if its carbon can also become graphite with no barrier, which may be too easy, the precursor alone first goes on depositing at 325 °C in rev-vdW-DF2. Only bare C atoms and chains become graphite, so any other fragments can jam the face, and delay that by over 100 K. RuO3 leaves as fast as its vapour pressure in the model allows at 625 to 650 °C in r²SCAN+rVV10. That rate is an upper bound, and the pressure can be several powers of ten off, so any etching, onset or end of growth there is unsure. Up to 400 °C the film is etched as RuO4 in only some functionals (325 to 400 °C in RPBE), so that may be their error.", "rev-vdW-DF2": 200.0, "r²SCAN+rVV10": 200.0, "optB88-vdW": 175.0, "RPBE": 0.0}, {"member": "O3", "note": "With shared crowding, 0 K. The precursor's own deposition leaves 75 K of rev-vdW-DF2's window if its carbon can also become graphite with no barrier. At 325 °C rev-vdW-DF2 favours solid C after RuCp2, by 0.74 eV an atom; and RuO2 after O3, by 0.69 eV an atom. The model keeps such atoms on top, for another dose to remove, so a real film may be less pure, or that solid. The precursor's carbon has no sink in the model's main runs, so any that stays shuts the face, and limits the growth by assumption. A lack of deposition by the precursor alone, or a window's upper end, is therefore no sign that it's stable. In the other limit, if its carbon can also become graphite with no barrier, which may be too easy, the precursor alone first goes on depositing at 325 °C in rev-vdW-DF2. Only bare C atoms and chains become graphite, so any other fragments can jam the face, and delay that by over 100 K. RuO3 leaves as fast as its vapour pressure in the model allows at 650 °C in r²SCAN+rVV10. That rate is an upper bound, and the pressure can be several powers of ten off, so any etching, onset or end of growth there is unsure. Up to 400 °C the film is etched as RuO4 in only some functionals (325 to 400 °C in RPBE), so that may be their error. Near or below the simulated amounts of O*, DFT's layers rebuild the face or react, so their saturation is unsure, and a real face may go on reacting.", "rev-vdW-DF2": 175.0, "r²SCAN+rVV10": 175.0, "optB88-vdW": 150.0, "RPBE": 0.0}, {"member": "O3 and then H2", "note": "With shared crowding, 0 K. The precursor's own deposition leaves 100 K of rev-vdW-DF2's window if its carbon can also become graphite with no barrier. At 325 °C rev-vdW-DF2 favours solid C after RuCp2, by 0.75 eV an atom; and RuO2 after O3, by 0.69 eV an atom. The model keeps such atoms on top, for another dose to remove, so a real film may be less pure, or that solid. The precursor's carbon has no sink in the model's main runs, so any that stays shuts the face, and limits the growth by assumption. A lack of deposition by the precursor alone, or a window's upper end, is therefore no sign that it's stable. In the other limit, if its carbon can also become graphite with no barrier, which may be too easy, the precursor alone first goes on depositing at 325 °C in rev-vdW-DF2. Only bare C atoms and chains become graphite, so any other fragments can jam the face, and delay that by over 100 K. RuO3 leaves as fast as its vapour pressure in the model allows at 650 °C in r²SCAN+rVV10. That rate is an upper bound, and the pressure can be several powers of ten off, so any etching, onset or end of growth there is unsure. Up to 400 °C the film is etched as RuO4 in only some functionals (325 to 400 °C in RPBE), so that may be their error.", "rev-vdW-DF2": 200.0, "r²SCAN+rVV10": 200.0, "optB88-vdW": 175.0, "RPBE": 0.0}], "agreement": {"margin": 25.0, "all methods but RPBE": {"on_each_member's_sign": {"agree": 5, "disagree": 0, "too_close_to_tell": 5}, "on_each_pair's_order": {"agree": 27, "disagree": 0, "too_close_to_tell": 18}}, "all methods": {"on_each_member's_sign": {"agree": 0, "disagree": 0, "too_close_to_tell": 10}, "on_each_pair's_order": {"agree": 0, "disagree": 0, "too_close_to_tell": 45}}, "r²SCAN+rVV10 against rev-vdW-DF2": {"on_each_member's_sign": {"agree": 5, "disagree": 0, "too_close_to_tell": 5}, "on_each_pair's_order": {"agree": 29, "disagree": 0, "too_close_to_tell": 16}, "mean_difference": -15.0, "mean_absolute_difference_as_percent_of_the_mean_size": 14.6, "mean_absolute_difference_in_changes_between_members_as_percent_of_their_mean_size": 24.0}, "optB88-vdW against rev-vdW-DF2": {"on_each_member's_sign": {"agree": 6, "disagree": 0, "too_close_to_tell": 4}, "on_each_pair's_order": {"agree": 30, "disagree": 0, "too_close_to_tell": 15}, "mean_difference": -17.5, "mean_absolute_difference_as_percent_of_the_mean_size": 17.1, "mean_absolute_difference_in_changes_between_members_as_percent_of_their_mean_size": 12.0}, "RPBE against rev-vdW-DF2": {"on_each_member's_sign": {"agree": 0, "disagree": 0, "too_close_to_tell": 10}, "on_each_pair's_order": {"agree": 0, "disagree": 0, "too_close_to_tell": 45}, "mean_difference": -102.0, "mean_absolute_difference_as_percent_of_the_mean_size": 100.0, "mean_absolute_difference_in_changes_between_members_as_percent_of_their_mean_size": 100.0}}}]}